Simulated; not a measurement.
{"formula": "MgIr4Ge6", "space_group": "I-42m", "property": "Bader charges", "method": {"name": "r²SCAN, with Bader's analysis of the density", "program": "our DFT code", "known_error": "In our tests on over 100 crystals, our DFT code's and VASP's mean charges of an element differed by 0.01 e in the median, and by about 0.3 e at most, in perchlorates, where our DFT code's match a calculation with all the electrons."}, "notes": ["Sites are numbered by element in the order of the structure's list, and are given only where an element's atoms differ by 0.05 e or more.", "A Bader charge is not an oxidation state: in a salt it's usually smaller, and in an alloy it also counts how the atoms share the space.", "Our own script averages the atoms' charges, and gives any maximum of the density on a bond between two like atoms of a non-metal or metalloid to those atoms.", "Electrons between the atoms, as in an electride, count as an atom's unless the density has a maximum there.", "The values leave out spin–orbit coupling."], "values": {"mean_charges_e": {"Mg": 1.64, "Ir": -1.06, "Ge": 0.43}, "charges_of_unlike_sites_e": {"Ge1": 0.48, "Ge2": 0.41}, "mean_basin_volumes_Å3": {"Mg": 6.6, "Ir": 21.6, "Ge": 16.3}}, "structure": {"cell": {"a": 6.486, "c": 9.065}, "sites": [["Mg", "2a", 0, 0, 0], ["Ir", "8i", 0.191, 0.191, 0.4184], ["Ge", "4c", 0, 0.5, 0], ["Ge", "8i", 0.1579, 0.1579, 0.7027]], "relaxed_in": "r²SCAN", "starting_structure": "a guess, made by putting other elements into another crystal's structure, and relaxing or resizing it with learned potentials"}, "ground_state": {"method": "r²SCAN", "program": "our DFT code", "energy_above_hull_meV_per_atom": 0, "magnetic_order": "none"}, "run_times": {"this_property": ["Our DFT code, r²SCAN single point with Bader charges (11 atoms, 8×8×8 k-mesh): 46 s on 4 vCPUs (AMD EPYC)."]}}